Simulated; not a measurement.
{"material": "Pnma MoO₃(100) on Fm-3m Rb₂SnCl₆(111)", "family": "junctions of semiconductors and insulators", "design": {"substrate": "Rb2SnCl6", "film": "MoO3", "fit": 1}, "method": "One abrupt interface between two stoichiometric slabs in vacuum, at 0 K, with the film strained to the substrate. Indices are on the axes of each space group's standard setting. Each crystal was relaxed beforehand in r²SCAN+rVV10 in VASP. The learned potential PET-MAD ranked its faces and endings, and with D3 chose the arrangement, and but for magnetic metals and some other magnets set the film's thinning and inner displacements and each slab's far face, which DFT holds as they are. r²SCAN+rVV10 in our DFT code (PAW, 480 eV, dipole correction) relaxed up to 6 Å on each side of the interface, and the same atoms of each slab alone, for up to three pairs of endings. The values are those of the pair with the highest work of separation less the cost of its two cuts, which is the potential's less what the bare slabs gain in DFT. Band edges are those of the unstrained bulk crystals in HSE06, plus any spin–orbit shift from r²SCAN in VASP, lined up by the atoms' potentials in each slab's middle, and followed to the interface along any field there.", "check_against_measurements": {"summary": "The valence offsets were compared with published measurements on 103 pairs, whatever face was measured, and the conduction offsets on 40, many of them derived from measured gaps. They were 0.91 and 0.93 eV off (root mean square). Half of the valence offsets were within 0.38 eV, but 19 missed by over 1 eV, and the worst by 3.9 eV. Sorted afterwards, those with a face that is said to be made neutral by a partly filled plane, or with a warning of a field, did no better than predicting no change, and those with a gap of over 6 eV were about 1.2 eV off. The work and the dipole are unchecked. About a fifth of the library was added after this comparison: most of its magnets, ordered alloys and semimetals, every crystal of over 24 atoms, and those with Pr, Nd or a noble gas.", "properties": {"valence offset": {"bar": "missed, with a mean error in a change of 0.92 eV, against a bar of 0.35 and 1.76 for predicting no change", "least_change_taken_as_resolved": "0.95 eV"}, "conduction offset": {"bar": "missed, with a mean error in a change of 0.70 eV, against a bar of 0.35 and 1.42 for predicting no change", "least_change_taken_as_resolved": "0.95 eV"}}}, "known_limit": "Our DFT code often warns that a k-mesh, which is shifted off Γ, lacks the crystal's symmetry. For 107 bulk crystals with that warning, the HSE06 gaps were within 0.1 eV of VASP's. Its effect on the slabs is untested.", "warnings": ["Nothing tests how far the two crystals would react in time, or whether this interface could be grown. Other faces, endings or oxygen contents can give very different values."], "substrate": {"formula": "Rb2SnCl6", "space_group": "Fm-3m", "lattice_lengths_A": [10.023, 10.023, 10.023], "face": "(111)", "cells_in_the_ending": 1, "outer_planes_before_relaxing": "RbCl₃, Sn at 1.4 Å, RbCl₃ at 2.9 Å", "on_the_relaxed_bare_face": "each element's outermost atom lies at a depth of 0.0 Å for Cl, 0.2 Å for Rb and 1.4 Å for Sn", "hse06_gap_eV": 3.78, "r2scan_rvv10_gap_without_spin_orbit_coupling_eV": 2.93, "spin_orbit_coupling_included": true, "bare_ionisation_energy_eV": 7.71, "bare_electron_affinity_eV": 3.94}, "film": {"formula": "MoO3", "space_group": "Pnma", "lattice_lengths_A": [13.616, 3.687, 3.901], "face": "(100)", "cells_in_the_ending": 1, "outer_planes_before_relaxing": "O, MoO at 1.8 Å, O at 2.2 Å", "on_the_relaxed_bare_face": "each element's outermost atom lies at a depth of 0.0 Å for O and 1.7 Å for Mo", "note": "The lattice lengths are the unstrained crystal's, and the bare levels the strained film's.", "hse06_gap_eV": 3.2, "r2scan_rvv10_gap_without_spin_orbit_coupling_eV": 2.25, "spin_orbit_coupling_included": true, "bare_ionisation_energy_eV": 9.55, "bare_electron_affinity_eV": 6.35}, "fit": "6 cells of MoO₃(100) on 2 of Rb₂SnCl₆(111), with [010] along [10-1], in 87.0 Å² and 216 atoms; the film is strained by +4.9% and −3.9% in the plane and +0.7% along its normal", "values": {"valence_offset_eV": -1.78, "conduction_offset_eV": -2.35, "work_of_separation_J_per_m2": 0.16, "shortest_distance_across_A": 2.99, "interface_dipole_eV": 0.07, "alignment": "staggered (type II), with the lower conduction edge in MoO₃ and the higher valence edge in Rb₂SnCl₆"}, "standard_errors": {}, "definitions": {"valence_offset_eV": "The film's valence edge less the substrate's.", "conduction_offset_eV": "The film's conduction edge less the substrate's.", "work_of_separation_J_per_m2": "The energy to part the interface into two relaxed slabs, with the film still strained.", "shortest_distance_across_A": "The shortest distance between an atom of the substrate and one of the film.", "interface_dipole_eV": "How far joining raises the film's levels against the substrate's, from where a common vacuum level puts them."}, "search": ["the learned potential PET-MAD, with D3's dispersion, relaxed 32 placings, and has a work of separation of 0.26 J/m² for this one", "Rb₂SnCl₆ ends, before relaxing and in one cell of its face, in RbCl₃, Sn at 1.4 Å, RbCl₃ at 2.9 Å", "MoO₃ ends, before relaxing and in one cell of its face, in O, MoO at 1.8 Å, O at 2.2 Å"], "other_endings": [], "bonding": "shortest distance across 2.99 Å (O–Cl, the film's atom first); contacts within 1.17 times their covalent radii and 0.7 Å of both atoms' shortest: O–Rb 2.3 per nm² at 3.03–3.14 Å", "structure": {"cell_A": [[7.087, 0.0, 0.0], [0.0, 12.275, 0.0], [0.0, 0.0, 56.0]], "symbols": "Rb Cl Cl Cl Sn Cl Cl Cl Rb Rb Cl Cl Cl Sn Cl Cl Cl Rb Rb Cl Cl Cl Sn Cl Cl Cl Rb Rb Cl Cl Cl Sn Cl Cl Cl Rb Rb Cl Cl Cl Sn Cl Cl Cl Rb Rb Cl Cl Cl Sn Cl Cl Cl Rb Rb Cl Cl Cl Sn Cl Cl Cl Rb Rb Cl Cl Cl Sn Cl Cl Cl Rb O Mo O O O O Mo O O Mo O O O O Mo O O Mo O O O O Mo O O Mo O O O O Mo O O Mo O O O O Mo O O Mo O O O O Mo O O Mo O O O O Mo O O Mo O O O O Mo O O Mo O O O O Mo O O Mo O O O O Mo O O Mo O O O O Mo O O Mo O O O O Mo O O Mo O O O O Mo O O Mo O O O O Mo O O Mo O O O O Mo O O Mo O O O O Mo O O Mo O O O O Mo O O Mo O O O O Mo O", "substrate_atoms": 72, "positions_from_the_learned_potential_A": [[7.09, 4.09, 6.68], [5.34, 1.0, 6.52], [3.54, 4.13, 6.51], [1.74, 1.01, 6.51], [0.0, 12.28, 7.89], [5.26, 5.15, 9.34], [7.08, 1.98, 9.34], [1.83, 5.14, 9.34], [3.54, 2.05, 9.41], [0.0, 0.0, 12.28], [1.82, 3.04, 12.32], [3.54, 0.05, 12.32], [5.27, 3.04, 12.32], [3.54, 2.05, 13.73], [5.27, 1.05, 15.14], [3.54, 4.04, 15.14], [1.82, 1.05, 15.14], [0.0, 4.09, 15.18], [3.54, 2.05, 18.07], [5.36, 5.09, 18.11], [0.0, 2.1, 18.11], [1.73, 5.09, 18.11], [0.0, 4.09, 19.52], [1.73, 3.09, 20.93], [0.0, 6.09, 20.93], [5.36, 3.09, 20.93], [0.0, 0.0, 20.96], [0.01, 4.13, 23.94], [5.38, 0.98, 23.79], [3.53, 4.16, 23.95], [1.73, 0.95, 23.81], [7.08, 12.27, 25.28], [5.28, 5.18, 26.78], [0.0, 2.04, 26.57], [1.81, 5.18, 26.78], [3.54, 2.03, 26.58], [3.54, 10.23, 6.68], [1.8, 7.14, 6.52], [7.09, 10.27, 6.51], [5.28, 7.15, 6.51], [3.55, 6.14, 7.89], [1.72, 11.28, 9.34], [3.54, 8.12, 9.34], [5.37, 11.28, 9.34], [0.0, 8.19, 9.41], [3.54, 6.14, 12.28], [5.36, 9.18, 12.32], [0.0, 6.19, 12.32], [1.73, 9.18, 12.32], [0.0, 8.18, 13.73], [1.73, 7.19, 15.14], [0.0, 10.18, 15.14], [5.36, 7.19, 15.14], [3.54, 10.23, 15.18], [0.0, 8.18, 18.07], [1.82, 11.23, 18.11], [3.54, 8.23, 18.11], [5.27, 11.23, 18.11], [3.54, 10.23, 19.52], [5.27, 9.23, 20.93], [3.54, 12.22, 20.93], [1.82, 9.23, 20.93], [3.54, 6.14, 20.96], [3.54, 10.22, 23.9], [1.83, 7.11, 23.92], [7.07, 10.26, 23.87], [5.26, 7.1, 23.91], [3.55, 6.16, 25.41], [1.72, 11.29, 26.67], [3.56, 8.24, 26.66], [5.3, 11.32, 26.64], [7.08, 8.25, 26.75], [1.61, 11.33, 49.49], [1.61, 11.56, 47.84], [1.62, 1.0, 47.66], [3.39, 11.15, 47.24], [1.61, 3.01, 45.41], [3.39, 0.88, 45.04], [3.39, 2.59, 44.83], [3.39, 2.78, 43.16], [1.63, 0.73, 42.65], [1.62, 0.54, 40.99], [1.62, 2.93, 40.76], [3.4, 0.95, 40.41], [1.61, 0.9, 38.55], [3.39, 11.2, 38.2], [3.39, 1.31, 37.97], [3.39, 1.13, 36.3], [1.61, 11.36, 35.8], [1.61, 11.55, 34.14], [1.61, 0.99, 33.91], [3.38, 11.13, 33.53], [1.62, 2.98, 31.7], [3.38, 0.85, 31.28], [3.38, 2.56, 31.1], [3.39, 2.79, 29.44], [1.61, 3.15, 49.49], [1.61, 3.37, 47.84], [1.62, 5.09, 47.66], [3.39, 2.97, 47.24], [1.61, 7.1, 45.41], [3.39, 4.97, 45.04], [3.39, 6.68, 44.83], [3.39, 6.87, 43.16], [1.63, 4.82, 42.65], [1.62, 4.63, 40.99], [1.62, 7.02, 40.76], [3.4, 5.05, 40.41], [1.61, 4.99, 38.55], [3.39, 3.02, 38.2], [3.39, 5.4, 37.97], [3.39, 5.22, 36.3], [1.61, 3.18, 35.8], [1.61, 3.37, 34.14], [1.61, 5.08, 33.91], [3.38, 2.94, 33.56], [1.6, 7.08, 31.71], [3.38, 4.96, 31.3], [3.38, 6.67, 31.13], [3.37, 6.9, 29.47], [1.61, 7.24, 49.49], [1.61, 7.47, 47.84], [1.62, 9.19, 47.66], [3.39, 7.06, 47.24], [1.61, 11.19, 45.41], [3.39, 9.07, 45.04], [3.39, 10.77, 44.83], [3.39, 10.97, 43.16], [1.63, 8.91, 42.65], [1.62, 8.72, 40.99], [1.62, 11.11, 40.76], [3.4, 9.14, 40.41], [1.61, 9.09, 38.55], [3.39, 7.11, 38.2], [3.39, 9.5, 37.97], [3.39, 9.31, 36.3], [1.61, 7.27, 35.8], [1.61, 7.46, 34.14], [1.61, 9.17, 33.92], [3.38, 7.04, 33.54], [1.61, 11.18, 31.71], [3.38, 9.03, 31.3], [3.38, 10.75, 31.13], [3.39, 10.98, 29.47], [5.16, 11.33, 49.49], [5.16, 11.56, 47.84], [5.16, 1.0, 47.66], [6.93, 11.15, 47.24], [5.16, 3.01, 45.41], [6.93, 0.88, 45.04], [6.93, 2.59, 44.83], [6.93, 2.78, 43.16], [5.17, 0.73, 42.65], [5.17, 0.54, 40.99], [5.17, 2.93, 40.76], [6.94, 0.95, 40.41], [5.16, 0.9, 38.55], [6.93, 11.2, 38.2], [6.93, 1.31, 37.97], [6.93, 1.13, 36.3], [5.15, 11.36, 35.8], [5.15, 11.55, 34.14], [5.16, 0.99, 33.92], [6.93, 11.13, 33.54], [5.14, 2.98, 31.71], [6.93, 0.85, 31.27], [6.92, 2.58, 31.13], [6.91, 2.85, 29.48], [5.16, 3.15, 49.49], [5.16, 3.37, 47.84], [5.16, 5.09, 47.66], [6.93, 2.97, 47.24], [5.16, 7.1, 45.41], [6.93, 4.97, 45.04], [6.93, 6.68, 44.83], [6.93, 6.87, 43.16], [5.17, 4.82, 42.65], [5.17, 4.63, 40.99], [5.17, 7.02, 40.76], [6.94, 5.05, 40.41], [5.16, 4.99, 38.55], [6.93, 3.02, 38.2], [6.93, 5.4, 37.97], [6.93, 5.22, 36.3], [5.15, 3.18, 35.8], [5.15, 3.36, 34.14], [5.15, 5.07, 33.91], [6.92, 2.95, 33.53], [5.16, 7.08, 31.7], [6.92, 4.95, 31.28], [6.92, 6.67, 31.11], [6.93, 6.92, 29.45], [5.16, 7.24, 49.49], [5.16, 7.47, 47.84], [5.16, 9.19, 47.66], [6.93, 7.06, 47.24], [5.16, 11.19, 45.41], [6.93, 9.07, 45.04], [6.93, 10.77, 44.83], [6.93, 10.97, 43.16], [5.17, 8.91, 42.65], [5.17, 8.72, 40.99], [5.17, 11.11, 40.76], [6.94, 9.14, 40.41], [5.16, 9.09, 38.55], [6.93, 7.11, 38.2], [6.93, 9.5, 37.97], [6.93, 9.31, 36.3], [5.15, 7.27, 35.8], [5.15, 7.46, 34.14], [5.15, 9.17, 33.92], [6.92, 7.04, 33.56], [5.16, 11.17, 31.7], [6.93, 9.05, 31.31], [6.93, 10.76, 31.12], [6.94, 10.96, 29.45]], "relaxed_positions_A": [[7.09, 4.09, 6.68], [5.34, 1.0, 6.52], [3.54, 4.13, 6.51], [1.74, 1.01, 6.51], [0.0, 12.28, 7.89], [5.26, 5.15, 9.34], [7.08, 1.98, 9.34], [1.83, 5.14, 9.34], [3.54, 2.05, 9.41], [0.0, 0.0, 12.28], [1.82, 3.04, 12.32], [3.54, 0.05, 12.32], [5.27, 3.04, 12.32], [3.54, 2.05, 13.73], [5.27, 1.05, 15.14], [3.54, 4.04, 15.14], [1.82, 1.05, 15.14], [0.0, 4.09, 15.18], [3.54, 2.05, 18.07], [5.36, 5.09, 18.11], [0.0, 2.1, 18.11], [1.73, 5.09, 18.11], [0.0, 4.09, 19.52], [1.73, 3.09, 20.93], [0.0, 6.09, 20.93], [5.36, 3.09, 20.93], [0.0, 0.0, 20.96], [-0.01, 4.11, 23.86], [5.36, 0.98, 23.83], [3.52, 4.16, 24.0], [1.72, 0.96, 23.84], [7.07, 12.28, 25.3], [5.25, 5.18, 26.85], [-0.01, 2.05, 26.61], [1.78, 5.2, 26.83], [3.53, 2.04, 26.53], [3.54, 10.23, 6.68], [1.8, 7.14, 6.52], [7.09, 10.27, 6.51], [5.28, 7.15, 6.51], [3.55, 6.14, 7.89], [1.72, 11.28, 9.34], [3.54, 8.12, 9.34], [5.37, 11.28, 9.34], [0.0, 8.19, 9.41], [3.54, 6.14, 12.28], [5.36, 9.18, 12.32], [0.0, 6.19, 12.32], [1.73, 9.18, 12.32], [0.0, 8.18, 13.73], [1.73, 7.19, 15.14], [0.0, 10.18, 15.14], [5.36, 7.19, 15.14], [3.54, 10.23, 15.18], [0.0, 8.18, 18.07], [1.82, 11.23, 18.11], [3.54, 8.23, 18.11], [5.27, 11.23, 18.11], [3.54, 10.23, 19.52], [5.27, 9.23, 20.93], [3.54, 12.22, 20.93], [1.82, 9.23, 20.93], [3.54, 6.14, 20.96], [3.53, 10.23, 23.84], [1.81, 7.12, 23.94], [7.06, 10.27, 23.9], [5.26, 7.1, 23.95], [3.52, 6.16, 25.43], [1.71, 11.3, 26.71], [3.54, 8.25, 26.69], [5.3, 11.33, 26.68], [7.07, 8.22, 26.6], [1.62, 11.32, 49.44], [1.62, 11.55, 47.79], [1.62, 0.99, 47.61], [3.4, 11.14, 47.19], [1.62, 3.0, 45.36], [3.4, 0.87, 44.99], [3.4, 2.58, 44.78], [3.4, 2.77, 43.11], [1.63, 0.72, 42.6], [1.63, 0.53, 40.94], [1.63, 2.92, 40.71], [3.4, 0.95, 40.36], [1.62, 0.9, 38.5], [3.4, 11.19, 38.15], [3.39, 1.3, 37.92], [3.39, 1.12, 36.26], [1.62, 11.35, 35.75], [1.62, 11.57, 34.09], [1.62, 1.01, 33.88], [3.39, 11.14, 33.51], [1.62, 2.99, 31.71], [3.39, 0.87, 31.32], [3.39, 2.58, 31.12], [3.4, 2.78, 29.46], [1.62, 3.14, 49.44], [1.62, 3.37, 47.79], [1.62, 5.09, 47.61], [3.4, 2.96, 47.19], [1.62, 7.09, 45.36], [3.4, 4.97, 44.99], [3.4, 6.68, 44.78], [3.4, 6.87, 43.11], [1.63, 4.81, 42.6], [1.63, 4.62, 40.94], [1.63, 7.01, 40.71], [3.4, 5.04, 40.36], [1.62, 4.99, 38.5], [3.4, 3.01, 38.15], [3.39, 5.4, 37.92], [3.39, 5.21, 36.26], [1.62, 3.17, 35.75], [1.62, 3.38, 34.09], [1.62, 5.09, 33.89], [3.39, 2.96, 33.51], [1.63, 7.07, 31.72], [3.4, 4.92, 31.32], [3.39, 6.65, 31.13], [3.38, 6.84, 29.48], [1.62, 7.23, 49.44], [1.62, 7.46, 47.79], [1.62, 9.18, 47.61], [3.4, 7.05, 47.19], [1.62, 11.19, 45.36], [3.4, 9.06, 44.99], [3.4, 10.77, 44.78], [3.4, 10.96, 43.11], [1.63, 8.9, 42.6], [1.63, 8.72, 40.94], [1.63, 11.11, 40.71], [3.4, 9.13, 40.36], [1.62, 9.08, 38.5], [3.4, 7.1, 38.15], [3.39, 9.49, 37.92], [3.39, 9.31, 36.26], [1.62, 7.26, 35.75], [1.62, 7.47, 34.09], [1.62, 9.19, 33.89], [3.39, 7.05, 33.52], [1.63, 11.17, 31.71], [3.4, 9.03, 31.29], [3.4, 10.75, 31.12], [3.41, 11.0, 29.48], [5.17, 11.32, 49.44], [5.17, 11.55, 47.79], [5.17, 0.99, 47.61], [6.94, 11.14, 47.19], [5.17, 3.0, 45.36], [6.94, 0.87, 44.99], [6.94, 2.58, 44.78], [6.94, 2.77, 43.11], [5.18, 0.72, 42.6], [5.18, 0.53, 40.94], [5.18, 2.92, 40.71], [6.95, 0.95, 40.36], [5.17, 0.9, 38.5], [6.94, 11.19, 38.15], [6.94, 1.3, 37.92], [6.94, 1.12, 36.26], [5.16, 11.35, 35.75], [5.16, 11.57, 34.09], [5.16, 1.0, 33.88], [6.94, 11.15, 33.51], [5.15, 2.98, 31.72], [6.93, 0.85, 31.26], [6.93, 2.58, 31.13], [6.91, 2.85, 29.49], [5.17, 3.14, 49.44], [5.17, 3.37, 47.79], [5.17, 5.09, 47.61], [6.94, 2.96, 47.19], [5.17, 7.09, 45.36], [6.94, 4.97, 44.99], [6.94, 6.68, 44.78], [6.94, 6.87, 43.11], [5.18, 4.81, 42.6], [5.18, 4.62, 40.94], [5.18, 7.01, 40.71], [6.95, 5.04, 40.36], [5.17, 4.99, 38.5], [6.94, 3.01, 38.15], [6.94, 5.4, 37.92], [6.94, 5.21, 36.26], [5.16, 3.17, 35.75], [5.16, 3.38, 34.09], [5.17, 5.09, 33.89], [6.94, 2.96, 33.5], [5.16, 7.08, 31.72], [6.94, 4.97, 31.29], [6.94, 6.69, 31.13], [6.95, 6.96, 29.47], [5.17, 7.23, 49.44], [5.17, 7.46, 47.79], [5.17, 9.18, 47.61], [6.94, 7.05, 47.19], [5.17, 11.19, 45.36], [6.94, 9.06, 44.99], [6.94, 10.77, 44.78], [6.94, 10.96, 43.11], [5.18, 8.9, 42.6], [5.18, 8.72, 40.94], [5.18, 11.11, 40.71], [6.95, 9.13, 40.36], [5.17, 9.08, 38.5], [6.94, 7.1, 38.15], [6.94, 9.49, 37.92], [6.94, 9.31, 36.26], [5.16, 7.26, 35.75], [5.16, 7.47, 34.09], [5.16, 9.19, 33.89], [6.93, 7.05, 33.51], [5.17, 11.17, 31.71], [6.94, 9.03, 31.35], [6.94, 10.75, 31.13], [6.95, 10.91, 29.47]], "largest_force_eV_per_A": 0.138}, "run_times": ["structure search with the learned potential PET-MAD and D3 (216 atoms): 1,010 s on 16 vCPUs (AMD EPYC).", "r²SCAN+rVV10 potentials and edges of a bulk crystal in our DFT code, 2 runs (9 to 16 atoms): 6 to 10 s each on 16 vCPUs (AMD EPYC).", "HSE06 band edges of a bulk crystal in our DFT code, 2 runs (9 to 16 atoms): 7 to 13 s each on 16 vCPUs (AMD EPYC, Intel Xeon).", "r²SCAN+rVV10 relaxation of a slab in our DFT code, 3 runs (72 to 216 atoms): 51 to 1,861 s each on 16 vCPUs (AMD EPYC, Intel Xeon).", "r²SCAN+rVV10 single point of a slab in our DFT code, 3 runs (72 to 216 atoms): 71 to 404 s each on 16 vCPUs (Intel Xeon)."]}